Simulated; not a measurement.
{"series": "Reactions with CH3C(O)OH in the gas: protolysis, by its H–CH3C(O)O, at a precursor's Cp", "what_changes": "the precursor, which may be a fragment of one or the product of its earlier exchanges, and may never have been made", "about": "These values are gathered from the members' own records, and the series may have further members that aren't given here. A pair of members is compared in the methods that have both. The methods disagree on it if two put it in opposite orders, each by more than any stated margin, and it's otherwise too close to tell if one is within that margin. Signs are counted likewise. A percentage is null where the mean size is within the margin. Agreement between methods doesn't show that they're right.", "quantities": [{"quantity": "the reaction's enthalpy at 298 K, in kJ/mol", "methods_and_checks": ["Single points in def2-TZVPD in PySCF, on ωB97X-D3(BJ) structures (or in a few cases ωB97X-V's) that the learned potential OrbMol-v2 proposed, with harmonic thermal terms. Each is one reaction of free molecules in the gas, which was listed by rule, and the pair may react faster in another way. Against measurements on small molecules, ωB97M-V missed three of our five marks. Its reaction enthalpies are off by 7 kJ/mol on average (8%) in 27 cases with no transition metal, which passed, and by 20 (24%) in 14 with one, which missed. Its 16 rates of abstraction are off threefold on average, which passed. Its 12 other rates are off twentyfold, and their changes between like cases by 106%, which missed. The worst are its only two of transition metals: Ti(NMe2)4 with NH3 is ten million times too slow, for no known reason, and Fe(CO)4 with H2, which changes spin, 20,000 times too fast. Its 20 activation energies are off by 7 kJ/mol (42%), which missed. In that order CCSD(T), which lacks that Ti case, is off by 6%, 16%, elevenfold, eightfold and 21%. Four more cases have no calculated rate. Nearly all the rates are of silanes and germanes, and none is of Mo, W, Ru, Rh or Ir, nor of an exchange between centres, a silylation, an addition to an oxo or a transfer of O."], "members": [{"member": "InCp + CH3C(O)OH → In(CH3C(O)O) + CpH (Cp is cyclopentadienyl, C5H5)", "ωB97M-V": -0.5, "PW6B95-D3(BJ)": 7.7, "PBE0-D3(BJ)": 6.7, "r²SCAN-D4": 1.8}, {"member": "MnCp2 + CH3C(O)OH → Mn(CH3C(O)O)Cp + CpH (Cp is cyclopentadienyl, C5H5) (MnCp2 as a sextet) (Mn(CH3C(O)O)Cp as a sextet)", "note": "Its own record has doubts.", "ωB97M-V": -32.1, "PW6B95-D3(BJ)": -28.2, "PBE0-D3(BJ)": -30.0, "r²SCAN-D4": -33.2}, {"member": "Ni(CH2CHCH2)Cp + CH3C(O)OH → Ni(CH2CHCH2)(CH3C(O)O) + CpH (Cp is cyclopentadienyl, C5H5)", "note": "Its own record has doubts.", "ωB97M-V": 23.0, "PW6B95-D3(BJ)": 27.9, "PBE0-D3(BJ)": 30.3, "r²SCAN-D4": 35.8}, {"member": "NiCp2 + CH3C(O)OH → Ni(CH3C(O)O)Cp + CpH (Cp is cyclopentadienyl, C5H5) (NiCp2 as a triplet) (Ni(CH3C(O)O)Cp as a triplet)", "ωB97M-V": 28.6, "PW6B95-D3(BJ)": 34.9, "PBE0-D3(BJ)": 33.6, "r²SCAN-D4": 41.9}, {"member": "Rh(C2H4)2Cp + CH3C(O)OH → Rh(CH3C(O)O)(C2H4)2 + CpH (Cp is cyclopentadienyl, C5H5)", "note": "Its own record has doubts.", "ωB97M-V": 74.2, "PW6B95-D3(BJ)": 78.0, "PBE0-D3(BJ)": 82.0, "r²SCAN-D4": 68.5}, {"member": "Rh(CH2CHCHCH2)Cp + CH3C(O)OH → Rh(CH2CHCHCH2)(CH3C(O)O) + CpH (Cp is cyclopentadienyl, C5H5)", "ωB97M-V": 93.7, "PW6B95-D3(BJ)": 99.0, "PBE0-D3(BJ)": 101.9, "r²SCAN-D4": 89.3}, {"member": "RhCp(CO)2 + CH3C(O)OH → Rh(CH3C(O)O)(CO)2 + CpH (Cp is cyclopentadienyl, C5H5)", "note": "Its own record has doubts.", "ωB97M-V": 58.1, "PW6B95-D3(BJ)": 63.3, "PBE0-D3(BJ)": 65.0, "r²SCAN-D4": 53.4}, {"member": "RuCp2 + CH3C(O)OH → Ru(CH3C(O)O)Cp + CpH (Cp is cyclopentadienyl, C5H5)", "ωB97M-V": 190.9, "PW6B95-D3(BJ)": 196.5, "PBE0-D3(BJ)": 199.3, "r²SCAN-D4": 184.3}, {"member": "TaH3Cp2 + CH3C(O)OH → TaH3(CH3C(O)O)Cp + CpH (Cp is cyclopentadienyl, C5H5)", "note": "Its own record has doubts.", "ωB97M-V": 69.7, "PW6B95-D3(BJ)": 81.4, "PBE0-D3(BJ)": 80.9, "r²SCAN-D4": 62.1}, {"member": "WH2Cp2 + CH3C(O)OH → WH2(CH3C(O)O)Cp + CpH (Cp is cyclopentadienyl, C5H5)", "ωB97M-V": 130.5, "PW6B95-D3(BJ)": 140.9, "PBE0-D3(BJ)": 143.4, "r²SCAN-D4": 122.0}], "agreement": {"margin": 4.0, "all methods": {"on_each_member's_sign": {"agree": 9, "disagree": 0, "too_close_to_tell": 1}, "on_each_pair's_order": {"agree": 43, "disagree": 0, "too_close_to_tell": 2}}, "PW6B95-D3(BJ) against ωB97M-V": {"on_each_member's_sign": {"agree": 9, "disagree": 0, "too_close_to_tell": 1}, "on_each_pair's_order": {"agree": 44, "disagree": 0, "too_close_to_tell": 1}, "mean_difference": 6.53, "mean_absolute_difference_as_percent_of_the_mean_size": 9.3, "mean_absolute_difference_in_changes_between_members_as_percent_of_their_mean_size": 4.0}, "PBE0-D3(BJ) against ωB97M-V": {"on_each_member's_sign": {"agree": 9, "disagree": 0, "too_close_to_tell": 1}, "on_each_pair's_order": {"agree": 43, "disagree": 0, "too_close_to_tell": 2}, "mean_difference": 7.7, "mean_absolute_difference_as_percent_of_the_mean_size": 11.0, "mean_absolute_difference_in_changes_between_members_as_percent_of_their_mean_size": 4.4}, "r²SCAN-D4 against ωB97M-V": {"on_each_member's_sign": {"agree": 9, "disagree": 0, "too_close_to_tell": 1}, "on_each_pair's_order": {"agree": 45, "disagree": 0}, "mean_difference": -1.02, "mean_absolute_difference_as_percent_of_the_mean_size": 9.6, "mean_absolute_difference_in_changes_between_members_as_percent_of_their_mean_size": 11.6}}}, {"quantity": "the enthalpy of the fastest path's highest saddle over the free reactants at 298 K, in kJ/mol", "methods_and_checks": ["Single points in def2-TZVPD in PySCF, on ωB97X-D3(BJ) structures (or in a few cases ωB97X-V's) that the learned potential OrbMol-v2 proposed, with harmonic thermal terms. Each is one reaction of free molecules in the gas, which was listed by rule, and the pair may react faster in another way. Against measurements on small molecules, ωB97M-V missed three of our five marks. Its reaction enthalpies are off by 7 kJ/mol on average (8%) in 27 cases with no transition metal, which passed, and by 20 (24%) in 14 with one, which missed. Its 16 rates of abstraction are off threefold on average, which passed. Its 12 other rates are off twentyfold, and their changes between like cases by 106%, which missed. The worst are its only two of transition metals: Ti(NMe2)4 with NH3 is ten million times too slow, for no known reason, and Fe(CO)4 with H2, which changes spin, 20,000 times too fast. Its 20 activation energies are off by 7 kJ/mol (42%), which missed. In that order CCSD(T), which lacks that Ti case, is off by 6%, 16%, elevenfold, eightfold and 21%. Four more cases have no calculated rate. Nearly all the rates are of silanes and germanes, and none is of Mo, W, Ru, Rh or Ir, nor of an exchange between centres, a silylation, an addition to an oxo or a transfer of O."], "members": [{"member": "InCp + CH3C(O)OH → In(CH3C(O)O) + CpH (Cp is cyclopentadienyl, C5H5)", "ωB97M-V": 53.4, "PW6B95-D3(BJ)": 52.0, "PBE0-D3(BJ)": 39.3, "r²SCAN-D4": 30.3}, {"member": "MnCp2 + CH3C(O)OH → Mn(CH3C(O)O)Cp + CpH (Cp is cyclopentadienyl, C5H5) (MnCp2 as a sextet) (Mn(CH3C(O)O)Cp as a sextet)", "note": "Its own record has doubts.", "ωB97M-V": -1.2, "PW6B95-D3(BJ)": 1.0, "PBE0-D3(BJ)": -17.4, "r²SCAN-D4": -30.7}, {"member": "Ni(CH2CHCH2)Cp + CH3C(O)OH → Ni(CH2CHCH2)(CH3C(O)O) + CpH (Cp is cyclopentadienyl, C5H5)", "note": "Its own record has doubts.", "ωB97M-V": 62.1, "PW6B95-D3(BJ)": 66.8, "PBE0-D3(BJ)": 50.6, "r²SCAN-D4": 43.2}, {"member": "NiCp2 + CH3C(O)OH → Ni(CH3C(O)O)Cp + CpH (Cp is cyclopentadienyl, C5H5) (NiCp2 as a triplet) (Ni(CH3C(O)O)Cp as a triplet)", "ωB97M-V": 70.9, "PW6B95-D3(BJ)": 76.8, "PBE0-D3(BJ)": 57.2, "r²SCAN-D4": 49.3}, {"member": "Rh(C2H4)2Cp + CH3C(O)OH → Rh(CH3C(O)O)(C2H4)2 + CpH (Cp is cyclopentadienyl, C5H5)", "note": "Its own record has doubts.", "ωB97M-V": 110.7, "PW6B95-D3(BJ)": 109.0, "PBE0-D3(BJ)": 99.6, "r²SCAN-D4": 76.5}, {"member": "Rh(CH2CHCHCH2)Cp + CH3C(O)OH → Rh(CH2CHCHCH2)(CH3C(O)O) + CpH (Cp is cyclopentadienyl, C5H5)", "ωB97M-V": 117.6, "PW6B95-D3(BJ)": 121.4, "PBE0-D3(BJ)": 106.7, "r²SCAN-D4": 86.2}, {"member": "RhCp(CO)2 + CH3C(O)OH → Rh(CH3C(O)O)(CO)2 + CpH (Cp is cyclopentadienyl, C5H5)", "note": "Its own record has doubts.", "ωB97M-V": 94.8, "PW6B95-D3(BJ)": 97.8, "PBE0-D3(BJ)": 82.1, "r²SCAN-D4": 64.0}, {"member": "RuCp2 + CH3C(O)OH → Ru(CH3C(O)O)Cp + CpH (Cp is cyclopentadienyl, C5H5)", "ωB97M-V": 201.8, "PW6B95-D3(BJ)": 194.7, "PBE0-D3(BJ)": 196.0, "r²SCAN-D4": 177.0}, {"member": "TaH3Cp2 + CH3C(O)OH → TaH3(CH3C(O)O)Cp + CpH (Cp is cyclopentadienyl, C5H5)", "note": "Its own record has doubts.", "ωB97M-V": 156.4, "PW6B95-D3(BJ)": 154.5, "PBE0-D3(BJ)": 144.2, "r²SCAN-D4": 119.7}, {"member": "WH2Cp2 + CH3C(O)OH → WH2(CH3C(O)O)Cp + CpH (Cp is cyclopentadienyl, C5H5)", "ωB97M-V": 145.9, "PW6B95-D3(BJ)": 138.0, "PBE0-D3(BJ)": 138.9, "r²SCAN-D4": 126.1}], "agreement": {"margin": 4.0, "all methods": {"on_each_member's_sign": {"agree": 9, "disagree": 0, "too_close_to_tell": 1}, "on_each_pair's_order": {"agree": 44, "disagree": 1}}, "PW6B95-D3(BJ) against ωB97M-V": {"on_each_member's_sign": {"agree": 9, "disagree": 0, "too_close_to_tell": 1}, "on_each_pair's_order": {"agree": 45, "disagree": 0}, "mean_difference": -0.04, "mean_absolute_difference_as_percent_of_the_mean_size": 3.9, "mean_absolute_difference_in_changes_between_members_as_percent_of_their_mean_size": 8.1}, "PBE0-D3(BJ) against ωB97M-V": {"on_each_member's_sign": {"agree": 9, "disagree": 0, "too_close_to_tell": 1}, "on_each_pair's_order": {"agree": 45, "disagree": 0}, "mean_difference": -11.5, "mean_absolute_difference_as_percent_of_the_mean_size": 11.4, "mean_absolute_difference_in_changes_between_members_as_percent_of_their_mean_size": 5.2}, "r²SCAN-D4 against ωB97M-V": {"on_each_member's_sign": {"agree": 9, "disagree": 0, "too_close_to_tell": 1}, "on_each_pair's_order": {"agree": 44, "disagree": 1}, "mean_difference": -27.1, "mean_absolute_difference_as_percent_of_the_mean_size": 26.7, "mean_absolute_difference_in_changes_between_members_as_percent_of_their_mean_size": 10.8}}}]}